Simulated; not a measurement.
{"film": "amorphous InGaZnO₄ (cooled at 270 K/ps)", "defect": "one added O", "series": "Added O atoms in amorphous InGaZnO₄ (cooled at 270 K/ps), from site to site", "method": "Plane-wave PAW DFT in our DFT code, at the one k-point (¼, ¼, ¼) and at the film's own fixed lattice. r²SCAN found the structures, with the middle of a smooth cutoff at 330 eV in the searches and then at 540 eV. HSE06, DD-PBE0 and HISS are single points at those structures, at 510 eV. DD-PBE0 has 1/ε∞ = 0.279 of exact exchange, by the film's calculated ε∞, and HISS is a double range-separated hybrid. An even number of electrons was relaxed without spin, and then tested for a lower magnetic state in r²SCAN, but in the hybrids only at a peroxide's saddles with a narrow gap. \"HSE06, relaxed\" is no single point, but has each structure converged again in HSE06. At each charge DFT relaxed starting structures about the site. Where a first round of those gave a form of the wanted sort, with an even number of electrons, a learned potential proposed more. The lowest form of that sort was taken, which needn't be the lowest in the cell. Where hops were searched, it then settled, step by step, into any lower minimum that it reaches with its charge kept, either over less than 0.2 eV or, if that minimum is no hop away, by a way no higher than its lowest hop. The film wasn't annealed about it. At −2 the added O is an oxide ion like the rest, and is taken to be the one that is left over when all O are matched to the perfect film's sites by the least movement. At 0 two O are bonded, as a peroxide. The first starts lay within about 3.5 Å of the chosen O, and were followed wherever they relaxed to. The charge −1, which has one hole within 4.2 Å of the added O, was searched from their forms. A single hole counts as trapped if two atoms have at least 0.45 of its spin in r²SCAN, by Hirshfeld's moments. r²SCAN tends to spread a hole, and to distort the film too little about it. It may find none where a hybrid would, and the hybrids' single points may bind one too weakly. That, or a missed form, would make the correlation energy U too low. So a hole was also relaxed in HSE06 directly, with the metals pushed back from one O near the defect, and the spin set there. It began from r²SCAN's lowest minimum, or from the form with no hole, and r²SCAN's starts may include its result. In \"HSE06, relaxed\", levels and comparisons between sites take the lower of the two forms, unless that hole went over 4.2 Å away. Where it's over 0.1 eV the lower, those comparisons leave out the other methods' values that involve this charge, as a film's means always do. They leave out those values in every method where HSE06's hole didn't stay at the defect, and r²SCAN's lies over 0.2 eV above one that spread or went elsewhere. A hop moves the defect by over 1.5 Å, or changes which anions are bonded to each other. It keeps its charge all the way, and in r²SCAN has a barrier back of at least 0.15 eV. Ways on which the charge leaves for a band weren't aimed at, and don't count. An oxide ion often moves by pushing on the next, so any O within 3 Å of it may make that move. But where the spare's own place moves no more than 1.5 Å, it's called a rearrangement, and isn't ranked among the ion's hops. A peroxide's paths were searched without spin, so a lower one on which its two holes part would be missed. A hop's barrier is r²SCAN's highest saddle over the start, with no zero-point energy or correction for images. Where it has several, those within 0.1 eV of that one were tested too, and some lower ones, as where its prefactor is large. So was every saddle at which a peroxide's bond is over 1.6 Å long, or shared with a third O, as the hybrids raise those. Its rate adds the waiting time over any of them that lengthens the wait by a quarter or more in some method. An untested one may still be the slowest. A rate is along that one way, and counts no time in any minimum but the start. A hop's end may fall further. A single hop may be undone, so these aren't the activation energies of diffusion. Climbing-image nudged elastic bands (NEBs) ran towards the likeliest neighbouring minima. A saddle was sought at each hump, and any that converged was relaxed down both sides, until saddles, or NEBs with no hump, joined the two ends, or a few rounds had run. The lowest hops found are given, with each sort of end in turn. Rates are from harmonic transition-state theory with quantum modes and no thermal expansion, times Skodje and Truhlar's tunnelling factor for a parabolic barrier. A prefactor is one saddle's rate divided by exp(−barrier/kT), so it includes the zero-point energy, which the barrier leaves out. Every method's rate has r²SCAN's prefactor, in which any other mode within 15 cm⁻¹ of zero counts as 15. The modes are the whole cell's, at the lower cutoff. Structures and charges are r²SCAN's. A way that was still unjoined after a few rounds of NEBs was dropped, unless those put it under every joined hop, in which case more were run. In, Ga and Zn count as bonded to O, F or N within 2.65, 2.35 and 2.5 Å, and to Cl within 0.35 more. Two anions are bonded within 2.1 Å, or 2.3 with Cl. A metal's count of O leaves out an added O₂. Its bond to O is broken or made if it passes that length by 0.15 Å on both sides.", "film's_making": "The film is modelled by 8 cubic, periodic and stoichiometric cells of 168 atoms, with no surface and no hydrogen of their own. A learned potential cooled each from a melt, at 270 K/ps from 1,900 to 700 K, at no pressure. r²SCAN relaxed the cells to zero pressure, though a cube keeps a shear stress of about 1 GPa, and aged them: it put a vacancy (neutral, and +2) or a proton at each O, or a hydride beside each metal atom, relaxed, undid that and relaxed again, and kept any form that was over 0.04 eV lower with no O–O or metal–metal bond. A wider search can still find lower ones. A sputtered or ALD film isn't made so, and its structure may differ.", "known_errors": "At 14 sites of seven such defects in two compositions, r²SCAN's search was repeated with about twice the starts and paths. Two, of F and Cl in an O's place, found lower starts and hadn't ended. Of the others' 14 lowest barriers, eight stayed within 0.05 eV, and six fell, by 3 to 23%, so a lower hop is often missed. Converged again in cells four times as large, in r²SCAN at the lower cutoff, 13 barriers moved by 0.06 eV (root mean square; 4% of their mean), and one of them by about 20%. Another, which moves 26 atoms, didn't converge there. At the same structures, 94 r²SCAN barriers, none of them O₂'s, differed in VASP by 0.05 eV (root mean square; 4% of their mean), and the oxide ion's by 9%. Against the RPA at the same structures, 131 barriers of F, Cl, N₂ and the oxide ion differed by 8% in r²SCAN, 4% in HSE06, 5% in DD-PBE0 and 14% in HISS (root mean squares, over their mean of 1.3 eV). But 31 of a peroxide were on average 5% under the RPA's in r²SCAN, and 28% over it in HSE06, 33% in DD-PBE0 and 55% in HISS. These defects' prefactors weren't tested, and nor was the harmonic approximation.", "lab_check": "We know of no measured barrier or rate that is surely this defect's, so these values are unchecked.", "cell": {"atoms": "In24 Ga24 Zn24 O96", "side_Å": 13.06, "film's_density_g/cm³": 5.75}, "site": "cell 1, site 118, an O that was chosen at random, apart from its cell's others", "charges": [{"charge": "−2", "start": {"it_is": "an oxide ion", "its_anions": [{"atom": "O", "its_metals_(and_how_many_O_each_has)": "Ga at 1.84 Å (5 O), Ga at 1.88 Å (4 O), Zn at 2.07 Å (5 O), In at 2.31 Å (6 O)", "Bader_charge_e": -1.32}]}, "other_charges'_lowest_forms,_with_electrons_at_the_conduction_edge": {"0": {"away_Å": 2.7, "over_this_start,_with_that_move_but_no_barrier_eV": {"r²SCAN": 1.53, "HSE06": 1.76, "DD-PBE0": 2.55, "HISS": 2.32, "HSE06, relaxed": 1.82}}, "−1": {"away_Å": 2.6, "over_this_start,_with_that_move_but_no_barrier_eV": {"r²SCAN": 1.08, "HSE06": 1.47, "DD-PBE0": 1.9, "HISS": 1.92, "HSE06, relaxed": 1.49}}}, "search": "22 relaxations at neighbouring places, 15 NEBs and 21 saddles, some of which may be the same", "hops": [{"hop": "the spare oxide ion moves on", "the_spare's_place_moves,_whichever_O_takes_it,_by_Å": 2.06, "saddles_on_the_way": 1, "film's_change": {"furthest_move": "O by 2.06 Å", "move_over_0.5_Å": "3 O", "bonds_broken": "2 In–O and 1 Ga–O", "bonds_made": "1 In–O, 1 Ga–O and 1 Zn–O"}, "saddle": {"its_unstable_mode_moves_most": "O", "moving_O's_metals": "Ga at 1.82 Å (5 O), Zn at 1.98 Å (4 O), In at 2.23 Å (6 O)", "atoms_within_3.5_Å_of_the_moving_O_xyz": "O 0.00 0.00 0.00; Ga 1.57 0.84 -0.39; Zn -1.21 -1.51 -0.43; In -0.76 -0.18 2.09; Ga 1.23 -1.99 0.51; O 2.15 -1.02 -0.93; O -0.46 -2.18 1.30; O 0.67 2.43 0.61; Zn -1.30 2.21 0.48; O -2.32 0.63 1.07; O 1.28 0.22 2.64; O -0.78 -1.71 -2.27; O 1.56 2.01 -1.87; O 3.34 0.85 0.28", "imaginary_wavenumber_cm⁻¹": 135}, "end": {"it_is": "an oxide ion", "its_anions": [{"atom": "O", "its_metals_(and_how_many_O_each_has)": "Ga at 1.93 Å (5 O), Zn at 1.98 Å (5 O), Zn at 2.11 Å (5 O), In at 2.30 Å (7 O)", "Bader_charge_e": -1.31}]}, "end_over_the_start_eV": {"r²SCAN": 0.23, "HSE06": 0.24, "DD-PBE0": 0.23, "HISS": 0.24, "HSE06, relaxed": 0.22}, "barrier_eV": {"r²SCAN": 0.71, "HSE06": 0.71, "DD-PBE0": 0.71, "HISS": 0.74, "HSE06, relaxed": 0.71}, "barrier's_range_across_methods": {"eV": 0.03, "percent_of_their_mean": 4}, "repeats": [{"method": "r²SCAN in VASP 6.6.1, with its usual PAW potentials (In_d, Ga_d, Zn and O), at 600 eV and at the same k-point and structures. Where a filled level lies within 0.5 eV of the conduction edge, the lower of a singlet and a triplet is taken. A charged cell's PBEsol start warns of BRMIX, as it begins from neutral atoms.", "barrier_eV": 0.72}], "zero-point_change_eV": 0.01, "rates": {"100 °C": {"prefactor_THz": 3.9, "log10_of_the_rate_per_second": {"r²SCAN": 3.0, "HSE06": 3.0, "DD-PBE0": 2.9, "HISS": 2.7, "HSE06, relaxed": 3.1}, "range_in_decades": 0.4}, "250 °C": {"prefactor_THz": 4.2, "log10_of_the_rate_per_second": {"r²SCAN": 5.8, "HSE06": 5.8, "DD-PBE0": 5.7, "HISS": 5.5, "HSE06, relaxed": 5.8}, "range_in_decades": 0.3}, "400 °C": {"prefactor_THz": 4.3, "log10_of_the_rate_per_second": {"r²SCAN": 7.3, "HSE06": 7.3, "DD-PBE0": 7.3, "HISS": 7.1, "HSE06, relaxed": 7.4}, "range_in_decades": 0.2}}}, {"hop": "the spare oxide ion moves on", "the_spare's_place_moves,_whichever_O_takes_it,_by_Å": 3.55, "saddles_on_the_way": 1, "film's_change": {"furthest_move": "O by 1.70 Å", "move_over_0.5_Å": "9 O, 1 Ga and 1 Zn", "bonds_broken": "3 In–O, 2 Ga–O and 2 Zn–O", "bonds_made": "3 In–O, 3 Ga–O and 2 Zn–O"}, "saddle": {"its_unstable_mode_moves_most": "Ga", "moving_O's_metals": "Zn at 1.89 Å (4 O), Zn at 1.99 Å (5 O), In at 2.29 Å (6 O)", "atoms_within_3.5_Å_of_the_moving_O_xyz": "O 0.00 0.00 0.00; Zn -0.61 1.34 -1.18; Zn -1.06 -1.09 1.27; In 1.21 -1.69 -0.95; Ga 1.95 1.39 -0.29; O 1.96 0.15 -1.64; O 0.95 -2.15 1.14; O 0.77 2.82 -0.26; O -0.62 -2.31 -1.86; O -1.98 0.30 2.31; O -2.42 1.69 -0.89; O 2.74 0.99 1.31; Zn -2.99 0.90 0.71; O -3.18 -1.06 0.29; O -0.12 1.89 -2.93", "imaginary_wavenumber_cm⁻¹": 85}, "end": {"it_is": "an oxide ion", "its_anions": [{"atom": "O", "its_metals_(and_how_many_O_each_has)": "Zn at 1.88 Å (4 O), Zn at 1.92 Å (4 O), In at 2.14 Å (6 O)", "Bader_charge_e": -1.29}]}, "end_over_the_start_eV": {"r²SCAN": 0.82, "HSE06": 0.86, "DD-PBE0": 0.84, "HISS": 0.79, "HSE06, relaxed": 0.85}, "barrier_eV": {"r²SCAN": 1.05, "HSE06": 1.12, "DD-PBE0": 1.11, "HISS": 1.07, "HSE06, relaxed": 1.12}, "barrier's_range_across_methods": {"eV": 0.06, "percent_of_their_mean": 6}, "zero-point_change_eV": 0.01, "rates": {"100 °C": {"prefactor_THz": 14.0, "log10_of_the_rate_per_second": {"r²SCAN": -1.1, "HSE06": -1.9, "DD-PBE0": -1.8, "HISS": -1.3, "HSE06, relaxed": -1.9}, "range_in_decades": 0.8}, "250 °C": {"prefactor_THz": 17.0, "log10_of_the_rate_per_second": {"r²SCAN": 3.1, "HSE06": 2.5, "DD-PBE0": 2.5, "HISS": 2.9, "HSE06, relaxed": 2.5}, "range_in_decades": 0.6}, "400 °C": {"prefactor_THz": 18.0, "log10_of_the_rate_per_second": {"r²SCAN": 5.4, "HSE06": 4.9, "DD-PBE0": 5.0, "HISS": 5.2, "HSE06, relaxed": 4.9}, "range_in_decades": 0.5}}}], "barriers_of_the_other_hops_that_were_found,_in_r²SCAN_at_the_lower_cutoff_eV": [1.45, 1.53, 1.75], "notes": ["r²SCAN's search also met a minimum 0.34 eV under the start, with the defect 4.0 Å away and 20 of the atoms moved by over 0.5 Å. That may be a gain of the film's own."]}, {"charge": "0", "start": {"it_is": "a peroxide ion", "bonds": ["O–O at 1.488 Å"], "its_anions": [{"atom": "O", "its_metals_(and_how_many_O_each_has)": "In at 2.18 Å (5 O), In at 2.21 Å (5 O)", "Bader_charge_e": -0.77}, {"atom": "O", "its_metals_(and_how_many_O_each_has)": "In at 2.11 Å (6 O)", "Bader_charge_e": -0.67}]}, "other_charges'_lowest_forms,_with_electrons_at_the_conduction_edge": {"−1": {"away_Å": 4.4, "over_this_start,_with_that_move_but_no_barrier_eV": {"r²SCAN": -0.45, "HSE06": -0.29, "DD-PBE0": -0.65, "HISS": -0.4, "HSE06, relaxed": -0.33}}, "−2": {"away_Å": 2.7, "over_this_start,_with_that_move_but_no_barrier_eV": {"r²SCAN": -1.53, "HSE06": -1.76, "DD-PBE0": -2.55, "HISS": -2.32, "HSE06, relaxed": -1.82}}}, "search": "36 relaxations at neighbouring places, 22 NEBs and 25 saddles, some of which may be the same", "hops": [{"hop": "the O–O bond passes to another pair of O", "saddles_on_the_way": 4, "film's_change": {"furthest_move": "O by 2.76 Å", "move_over_0.5_Å": "3 O", "bonds_broken": "2 In–O and 1 Ga–O", "bonds_made": "2 In–O and 1 Ga–O"}, "saddle": {"its_unstable_mode_moves_most": "O", "bonds": ["O–O at 2.038 Å", "O–O at 1.923 Å"], "its_anions": [{"atom": "O", "its_metals_(and_how_many_O_each_has)": "In at 2.15 Å (5 O), In at 2.24 Å (5 O), In at 2.30 Å (6 O)", "Bader_charge_e": -1.05}, {"atom": "O", "its_metals_(and_how_many_O_each_has)": "Ga at 1.94 Å (5 O), Ga at 2.26 Å (5 O), In at 2.27 Å (6 O)", "Bader_charge_e": -0.99}, {"atom": "O", "its_metals_(and_how_many_O_each_has)": "Ga at 1.87 Å (4 O), Ga at 1.89 Å (5 O)", "Bader_charge_e": -0.77}], "moving_O's_metals": "Ga at 1.87 Å (4 O), Ga at 1.89 Å (5 O)", "atoms_within_3.5_Å_of_the_moving_O_xyz": "O 0.00 0.00 0.00; Ga -0.40 -1.82 0.22; Ga 0.35 1.54 -1.05; O 0.60 -0.23 -1.81; O -0.28 0.57 1.94; O 2.12 1.50 -0.51; O 0.74 -2.13 1.61; O -2.13 -1.61 0.75; O -0.75 2.78 -0.05; In -2.40 0.32 1.67; Ga 2.76 -0.14 -1.14; Zn -2.82 -0.85 -0.92; O -0.25 -2.85 -1.26; O 2.70 -1.88 -0.53; O -3.20 0.96 -0.07", "imaginary_wavenumber_cm⁻¹": 294}, "end": {"it_is": "a peroxide ion", "bonds": ["O–O at 1.498 Å"], "its_anions": [{"atom": "O", "its_metals_(and_how_many_O_each_has)": "In at 2.24 Å (6 O), Ga at 2.31 Å (5 O), Ga at 2.33 Å (5 O)", "Bader_charge_e": -0.69}, {"atom": "O", "its_metals_(and_how_many_O_each_has)": "Ga at 1.86 Å (5 O), Ga at 1.94 Å (4 O)", "Bader_charge_e": -0.78}]}, "end_over_the_start_eV": {"r²SCAN": 0.33, "HSE06": 0.44, "DD-PBE0": 0.46, "HISS": 0.59, "HSE06, relaxed": 0.44}, "barrier_eV": {"r²SCAN": 1.31, "HSE06": 1.87, "DD-PBE0": 1.98, "HISS": 2.39, "HSE06, relaxed": 1.86}, "barrier's_range_across_methods": {"eV": 1.07, "percent_of_their_mean": 57}, "repeats": [{"method": "r²SCAN in VASP 6.6.1, with its usual PAW potentials (In_d, Ga_d, Zn and O), at 600 eV and at the same k-point and structures. Where a filled level lies within 0.5 eV of the conduction edge, the lower of a singlet and a triplet is taken. A charged cell's PBEsol start warns of BRMIX, as it begins from neutral atoms.", "barrier_eV": 1.24}], "zero-point_change_eV": -0.07, "rates": {"100 °C": {"prefactor_THz": 39.0, "log10_of_the_rate_per_second": {"r²SCAN": -4.1, "HSE06": -11.7, "DD-PBE0": -13.1, "HISS": -18.6, "HSE06, relaxed": -11.5}, "range_in_decades": 14.5}, "250 °C": {"prefactor_THz": 28.0, "log10_of_the_rate_per_second": {"r²SCAN": 0.8, "HSE06": -4.6, "DD-PBE0": -5.6, "HISS": -9.5, "HSE06, relaxed": -4.5}, "range_in_decades": 10.3}, "400 °C": {"prefactor_THz": 24.0, "log10_of_the_rate_per_second": {"r²SCAN": 3.6, "HSE06": -0.6, "DD-PBE0": -1.4, "HISS": -4.5, "HSE06, relaxed": -0.5}, "range_in_decades": 8.0}}}], "barriers_of_the_other_hops_that_were_found,_in_r²SCAN_at_the_lower_cutoff_eV": [1.47, 1.48, 1.52, 1.67, 1.79, 2.09], "notes": ["In r²SCAN, HSE06, DD-PBE0, HISS and relaxed HSE06, another charge's lowest form lies under the top of every hop that was found, so it may sooner change its charge in a film that has free electrons. Doing so in place may take more."]}], "note_on_the_runs": "A run of rough relaxations has up to four, with the time of all and the steps of the longest.", "run_times": ["rough r²SCAN relaxations of a search, in our DFT code, 15 runs (169 atoms): 586 to 2,403 s each on 4 vCPUs (AMD EPYC, Intel Xeon).", "rough r²SCAN bands, with their saddles and descents, in our DFT code, 37 runs (169 atoms): 227 to 9,566 s each on 4 vCPUs (AMD EPYC, Intel Xeon).", "r²SCAN saddle search and single point, in our DFT code, 3 runs (169 atoms): 328 to 387 s each on 8 vCPUs (AMD EPYC).", "single points in HSE06, DD-PBE0, HISS, with the search for lower states, in our DFT code, 6 runs (169 atoms): 42 to 62 s each on one H100.", "HSE06 saddle search and single point, in our DFT code, 3 runs (169 atoms): 30 to 34 s each on one H100.", "r²SCAN relaxation and single point, in our DFT code, 3 runs (169 atoms): 207 to 274 s each on 8 vCPUs (AMD EPYC).", "HSE06 relaxation and single point, in our DFT code, 3 runs (169 atoms): 22 to 26 s each on one H100.", "the whole cell's rough r²SCAN force constants, by finite differences, in our DFT code, 5 runs (169 atoms): 186 to 232 s each on one H100."]}